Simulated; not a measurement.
{"series": "The ideal strength of bcc crystals in shear on (1 2 3) along [1 1 -1]", "what_changes": "the crystal", "about": "These values are gathered from the members' own records, and the series may have further members that aren't given here. A pair of members is compared in the methods that have both. The methods disagree on it if two put it in opposite orders, each by more than any stated margin, and it's otherwise too close to tell if one is within that margin. Signs are counted likewise. A percentage is null where the mean size is within the margin. Agreement between methods doesn't show that they're right.", "quantities": [{"quantity": "the peak stress, in GPa", "methods_and_checks": ["The ideal strength is the first peak of the true stress against the engineering strain, along a path that keeps the cell's periodicity and the symmetry that the load leaves. It is an upper bound for a crystal with no defects, and real ones usually fail far below it. Each functional followed its own path in VASP 6.6.1 (a patched build). On the cases calculated so far, the main method missed its check against published measurements, most of them taken from abstracts or at second hand: a crystal's lowest limit in shear differed from the stress at an indenter's first pop-in by 38% (1.9 GPa) at the median of 22 crystals, and was the higher in 12, and the order was right in 83% of the pairs whose measurements differ by over 30%."], "members": [{"member": "bcc Fe", "note": "The functionals can differ widely in Fe. In tension along [1 0 0], PBEsol's peak is over 80% higher than r²SCAN's and RPBE's.", "PBEsol": 11.7, "r2SCAN": 7.6, "RPBE": 8.49}, {"member": "bcc Nb", "note": "In r²SCAN the structure changes abruptly, or the stress dips, just past 1.4% strain and 0.38 GPa, so its highest stress may be another form's.", "r2SCAN": 9.01, "PBEsol": 9.99, "RPBE": 8.68}, {"member": "bcc Mo", "r2SCAN": 18.1, "PBEsol": 18.4, "RPBE": 16.6}, {"member": "bcc Ta", "note": "In RPBE the structure changes abruptly, or the stress dips, just past 10.5% strain and 4.47 GPa, so its highest stress may be another form's. The functionals peak at very different strains, so they may not fail in the same way.", "PBEsol": 10.1}, {"member": "bcc W", "r2SCAN": 21.5, "PBEsol": 21.0, "RPBE": 19.1}]}, {"quantity": "the strain at the peak, in per cent", "methods_and_checks": ["The ideal strength is the first peak of the true stress against the engineering strain, along a path that keeps the cell's periodicity and the symmetry that the load leaves. It is an upper bound for a crystal with no defects, and real ones usually fail far below it. Each functional followed its own path in VASP 6.6.1 (a patched build). On the cases calculated so far, the main method missed its check against published measurements, most of them taken from abstracts or at second hand: a crystal's lowest limit in shear differed from the stress at an indenter's first pop-in by 38% (1.9 GPa) at the median of 22 crystals, and was the higher in 12, and the order was right in 83% of the pairs whose measurements differ by over 30%."], "members": [{"member": "bcc Fe", "note": "The functionals can differ widely in Fe. In tension along [1 0 0], PBEsol's peak is over 80% higher than r²SCAN's and RPBE's.", "PBEsol": 19.5, "r2SCAN": 17.5, "RPBE": 19.2}, {"member": "bcc Nb", "note": "In r²SCAN the structure changes abruptly, or the stress dips, just past 1.4% strain and 0.38 GPa, so its highest stress may be another form's.", "r2SCAN": 24.5, "PBEsol": 26.2, "RPBE": 24.5}, {"member": "bcc Mo", "r2SCAN": 24.5, "PBEsol": 24.5, "RPBE": 24.5}, {"member": "bcc Ta", "note": "In RPBE the structure changes abruptly, or the stress dips, just past 10.5% strain and 4.47 GPa, so its highest stress may be another form's. The functionals peak at very different strains, so they may not fail in the same way.", "PBEsol": 23.6}, {"member": "bcc W", "r2SCAN": 22.5, "PBEsol": 21.0, "RPBE": 21.0}]}]}